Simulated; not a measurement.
{"formula": "La3ZnGaSe7", "space_group": "P6_3", "property": "effective masses", "method": {"name": "r²SCAN+rVV10 without spin–orbit coupling or phonons, as the bare bands' conductivity masses, averaged over each edge's carriers at 300 K", "program": "The DFT code and BoltzTraP2 26.3.1", "known_error": "In our tests against HSE06 with spin–orbit coupling, r²SCAN's mean masses were 8% off for the electrons of 12 semiconductors and 13% off for the holes of nine, which were mostly too light."}, "notes": ["A carrier's mass is the harmonic mean over directions.", "The distance to the next band is the least at one k-point, among the states within 0.1 eV of the edge.", "Coordinates of k are in the reciprocal axes of the conventional cell.", "The remaining notes are on the crystal's structure and ground state.", "The gap in r²SCAN+rVV10 is typically 20 to 30% too narrow, by our tests."], "structure": {"cell": {"a": 10.616, "c": 6.366}, "sites": [["La", "6c", 0.1458, 0.3744, 0], ["Zn", "2a", 0, 0, 0.4359], ["Ga", "2b", "1/3", "2/3", 0.5872], ["Se", "2b", "1/3", "2/3", 0.2146], ["Se", "6c", 0.0934, 0.5736, 0.7328], ["Se", "6c", 0.1007, 0.2547, 0.4677]], "relaxed_in": "r²SCAN+rVV10", "starting_structure": "a guess, made by putting other elements into another crystal's structure, and relaxing or resizing it with learned potentials"}, "values": {"electron_mass_mₑ": 0.67, "electron_masses_by_direction_mₑ": {"in the ab plane": 0.78, "along c": 0.52}, "electron_density_of_states_mass_mₑ": 1.0, "effective_density_of_conduction_states_at_300_K_per_cm3": 2.6e+19, "conduction_bottom_at": "near k = (0, 0, 0.24)", "distance_to_the_next_conduction_band_eV": 0.33, "hole_mass_mₑ": 0.74, "hole_masses_by_direction_mₑ": {"in the ab plane": 1.7, "along c": 0.35}, "hole_density_of_states_mass_mₑ": 0.95, "effective_density_of_valence_states_at_300_K_per_cm3": 2.3e+19, "valence_top_at": "Γ", "distance_to_the_next_valence_band_eV": 0.07}, "ground_state": {"method": "r²SCAN+rVV10", "program": "dft", "energy_above_hull_meV_per_atom": 0, "magnetic_order": "none"}, "run_times": {"this_property": ["r²SCAN+rVV10 single point with band energies, 6 runs (24 atoms, 36 k-points): from 22 s (bands at 15 k-points) to 4.3 min (bands at 320 k-points) on 16 vCPUs (AMD EPYC), summing to 12 min.", "r²SCAN+rVV10 single point with band energies (24 atoms, 36 k-points, bands at 1 k-point): 30 s on 4 vCPUs (AMD EPYC).", "BoltzTraP2, band interpolation and Boltzmann transport (24 atoms, 7 bands, 278 irreducible k-points): 9 s on 4 vCPUs (AMD EPYC).", "Together these used 3.4 vCPU-hours."]}}